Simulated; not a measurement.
{"material": "Pm-3m LuMg(100) on I4₁/amd In₂S₃(001)", "family": "metals on semiconductors and insulators", "design": {"substrate": "In2S3", "film": "LuMg", "fit": 1}, "method": "One abrupt interface between two stoichiometric slabs in vacuum, at 0 K, with the film strained to the substrate. Indices are on the axes of each space group's standard setting. Each crystal was relaxed beforehand in r²SCAN+rVV10 in VASP. The learned potential PET-MAD ranked its faces and endings, and with D3 chose the arrangement, and but for magnetic metals and some other magnets set the film's thinning and inner displacements and each slab's far face, which DFT holds as they are. r²SCAN+rVV10 in our DFT code (PAW, 480 eV, dipole correction) relaxed up to 6 Å on each side of the interface, and the same atoms of each slab alone, for up to three pairs of endings. The values are those of the pair with the highest work of separation less the cost of its two cuts, which is the potential's less what the bare slabs gain in DFT. Band edges are those of the unstrained bulk crystals in HSE06, plus any spin–orbit shift from r²SCAN in VASP, lined up by the atoms' potentials in each slab's middle, and followed to the interface along any field there.", "check_against_measurements": {"summary": "The barriers were compared with published measurements on 249 pairs, whatever face was measured and with a pair's two barriers related by its measured gap, and were 0.45 eV off for electrons and 0.53 for holes (root mean square), with the largest misses on wide gaps. Their differences between two substrates under one metal beat predicting none, though for electrons only narrowly without the gaps of over 5 eV, but those between two metals on one substrate didn't: they were 0.44 eV off against 0.38, though 70% of those measured at 0.2 eV or more had the right sign. The works were compared with those of 62 pairs, mostly from liquid drops on ceramics or glass and then raised by 28% (the median by which the solid metals' calculated surface energies exceed their liquids' measured surface tensions), and were 0.76 J/m² too high on average, most of all on nitrides, SiC and diamond, and their differences were worse than predicting none (1.04 against 0.54 J/m²). The dipole is unchecked. Where two metals' barriers were calculated to differ by 0.65 eV or more, the measured difference was typically a third of that, so a ranking of metals is the calculation's, and may not hold in real contacts. The 25 electron barriers that were calculated at 0.6 eV or less, with 1.5 eV or more for holes, were 0.5 eV too low on average. About a fifth of the library was added after this comparison: most of its magnets, ordered alloys and semimetals, every crystal of over 24 atoms, and those with Pr, Nd or a noble gas. Eleven electron barriers with those metals, seven of them Cr's, were then 0.77 eV off, or 0.43 without Cr on BN, which was 2.2 eV too low. Three more were stopped unfinished.", "properties": {"electron barrier": {"bar": "missed, with an error in a change of substrate of 0.63 eV, against a bar of 0.40 and 1.31 for predicting no change", "least_change_taken_as_resolved": "0.65 eV"}, "hole barrier": {"bar": "missed, with an error in a change of substrate of 0.80 eV, against a bar of 0.40 and 1.71 for predicting no change", "least_change_taken_as_resolved": "0.8 eV"}}, "failed": {"a barrier's change between two metals on one substrate": "an error of 0.44 eV, against a bar of 0.40 and 0.38 for predicting no change", "work of separation": "an error in a change of 1.04 J/m², against a bar of 0.45 and 0.54 for predicting no change"}}, "known_limit": "Against measurements of liquid metals on crystals with a gap, this method's works of separation did worse than predicting no change. They are those of ideal, clean faces, and can be many times the measured ones, above all on diamond, SiC and nitrides. Where our DFT code holds a lanthanide's 4f shell in the core, it uses pslibrary's PAW files with an added f projector. That projector was set by agreement with VASP, so a repeat in VASP isn't wholly independent. Our DFT code often warns that a k-mesh, which is shifted off Γ, lacks the crystal's symmetry. For 107 bulk crystals with that warning, the HSE06 gaps were within 0.1 eV of VASP's. Its effect on the slabs is untested.", "warnings": ["The 4f electrons of Lu are held in the core, as for a trivalent atom, by pslibrary's PAW files with an added f projector that was set by agreement with VASP.", "Only those faces of In₂S₃ that have small cells were tried, so it may have one of lower energy.", "Nothing tests how far the two crystals would react in time, or whether this interface could be grown. Other faces, endings or oxygen contents can give very different values."], "caution": "Some of these results are doubtful; see the notes after them.", "substrate": {"formula": "In2S3", "space_group": "I4_1/amd", "lattice_lengths_A": [7.643, 7.643, 32.488], "face": "(001)", "cells_in_the_ending": 1, "outer_planes_before_relaxing": "In₂S₄, In at 1.3 Å, In₂S₄ at 2.8 Å", "on_the_relaxed_bare_face": "each element's outermost atom lies at a depth of 0.0 Å for S and 0.6 Å for In", "hse06_gap_eV": 1.93, "r2scan_rvv10_gap_without_spin_orbit_coupling_eV": 1.45, "spin_orbit_coupling_included": true, "bare_ionisation_energy_eV": 6.74, "bare_electron_affinity_eV": 4.81}, "film": {"formula": "LuMg", "space_group": "Pm-3m", "lattice_lengths_A": [3.71, 3.71, 3.71], "face": "(100)", "cells_in_the_ending": 1, "outer_planes_before_relaxing": "Lu, Mg at 1.9 Å", "on_the_relaxed_bare_face": "each element's outermost atom lies at a depth of 0.0 Å for Lu and 1.7 Å for Mg", "note": "The lattice lengths are the unstrained crystal's, and the bare levels the strained film's.", "bare_work_function_eV": 3.22}, "fit": "4 cells of LuMg(100) on 1 of In₂S₃(001), with [001] along [010], in 58.4 Å² and 92 atoms; the film is strained by +3.0% and +3.0% in the plane and −2.8% along its normal", "values": {"electron_barrier_eV": 0.42, "hole_barrier_eV": 1.52, "work_of_separation_J_per_m2": 3.23, "shortest_distance_across_A": 2.48, "interface_dipole_eV": -2.01}, "standard_errors": {}, "definitions": {"electron_barrier_eV": "The substrate's conduction edge less the Fermi level.", "hole_barrier_eV": "The Fermi level less the substrate's valence edge.", "work_of_separation_J_per_m2": "The energy to part the interface into two relaxed slabs, with the film still strained.", "shortest_distance_across_A": "The shortest distance between an atom of the substrate and one of the film.", "interface_dipole_eV": "How far joining raises the film's levels against the substrate's, from where a common vacuum level puts them."}, "search": ["the learned potential PET-MAD, with D3's dispersion, relaxed 32 placings of 2 pairs of endings, and has a work of separation of 3.29 J/m² for this one", "In₂S₃ ends, before relaxing and in one cell of its face, in In₂S₄, In at 1.3 Å, In₂S₄ at 2.8 Å", "LuMg ends, before relaxing and in one cell of its face, in Lu, Mg at 1.9 Å"], "other_endings": [], "bonding": "shortest distance across 2.48 Å (Mg–S, the film's atom first); contacts within 1.17 times their covalent radii and 0.7 Å of both atoms' shortest: Mg–S 3.4 per nm² at 2.48 Å, Lu–S 20.5 per nm² at 2.60–2.87 Å, Lu–In 5.1 per nm² at 3.14–3.22 Å", "structure": {"cell_A": [[7.643, 0.0, 0.0], [0.0, 7.643, 0.0], [0.0, 0.0, 50.4]], "symbols": "S S In In S S In S S In In S S In S S In In S S S S In In S S In S S In In S S In S S In In S S S S In In S S In S S In In S S In S S In In S S Mg Lu Mg Lu Mg Lu Mg Lu Mg Lu Mg Lu Mg Lu Mg Lu Mg Lu Mg Lu Mg Lu Mg Lu Mg Lu Mg Lu Mg Lu Mg Lu", "substrate_atoms": 60, "positions_from_the_learned_potential_A": [[2.12, 3.82, 6.67], [5.52, 3.82, 6.67], [3.82, 5.73, 7.23], [3.82, 1.91, 7.24], [5.58, 7.64, 7.11], [2.06, 7.64, 7.11], [7.64, 3.82, 8.0], [3.82, 5.84, 9.76], [3.82, 1.8, 9.76], [5.81, 0.0, 9.65], [1.83, 7.64, 9.65], [0.0, 1.9, 9.65], [7.64, 5.74, 9.65], [3.82, 3.82, 11.14], [5.8, 0.0, 12.21], [1.84, 0.0, 12.21], [0.0, 1.76, 12.34], [0.0, 5.88, 12.34], [1.74, 3.82, 12.48], [5.9, 3.82, 12.48], [7.64, 2.08, 14.96], [7.64, 5.56, 14.96], [2.06, 3.82, 15.1], [5.58, 3.82, 15.1], [3.82, 5.66, 15.24], [3.82, 1.98, 15.24], [0.0, 0.0, 16.3], [1.96, 3.82, 17.75], [5.68, 3.82, 17.75], [3.82, 5.73, 17.78], [3.82, 1.91, 17.78], [5.68, 7.64, 17.81], [1.96, 7.64, 17.81], [0.0, 3.82, 19.26], [3.82, 5.8, 20.33], [3.82, 1.84, 20.33], [5.58, 0.0, 20.46], [2.06, 0.0, 20.46], [0.0, 1.74, 20.6], [0.0, 5.9, 20.6], [5.9, 7.64, 23.08], [1.74, 7.64, 23.08], [7.64, 2.06, 23.23], [7.64, 5.58, 23.23], [1.84, 3.82, 23.36], [5.8, 3.82, 23.36], [3.82, 7.64, 24.46], [7.62, 2.01, 25.97], [7.63, 5.63, 25.97], [1.84, 3.82, 25.93], [5.81, 3.83, 25.78], [3.85, 5.61, 26.04], [3.85, 2.03, 26.03], [6.84, 0.0, 27.55], [2.1, 3.8, 28.73], [6.98, 3.81, 30.56], [4.14, 5.99, 28.59], [4.1, 1.77, 28.6], [7.0, 7.62, 30.68], [1.92, 0.0, 28.72], [7.19, 7.61, 43.73], [5.28, 1.88, 41.91], [7.2, 7.61, 40.12], [5.28, 1.88, 38.35], [7.19, 7.61, 36.55], [5.23, 1.89, 34.74], [7.35, 7.61, 33.15], [5.38, 1.9, 31.36], [3.37, 7.61, 43.73], [1.46, 1.88, 41.91], [3.37, 7.61, 40.12], [1.46, 1.88, 38.35], [3.37, 7.61, 36.55], [1.5, 1.89, 34.81], [3.17, 7.61, 32.84], [1.3, 1.91, 30.51], [7.19, 3.79, 43.73], [5.28, 5.7, 41.91], [7.2, 3.79, 40.12], [5.28, 5.7, 38.35], [7.19, 3.79, 36.55], [5.23, 5.69, 34.75], [7.36, 3.8, 33.09], [5.37, 5.69, 31.36], [3.37, 3.79, 43.73], [1.46, 5.7, 41.91], [3.37, 3.79, 40.12], [1.46, 5.7, 38.35], [3.37, 3.79, 36.55], [1.51, 5.69, 34.81], [3.16, 3.79, 32.84], [1.32, 5.71, 30.49]], "relaxed_positions_A": [[2.12, 3.82, 6.67], [5.52, 3.82, 6.67], [3.82, 5.73, 7.23], [3.82, 1.91, 7.24], [5.58, 7.64, 7.11], [2.06, 7.64, 7.11], [7.64, 3.82, 8.0], [3.82, 5.84, 9.76], [3.82, 1.8, 9.76], [5.81, 0.0, 9.65], [1.83, 7.64, 9.65], [0.0, 1.9, 9.65], [7.64, 5.74, 9.65], [3.82, 3.82, 11.14], [5.8, 0.0, 12.21], [1.84, 0.0, 12.21], [0.0, 1.76, 12.34], [0.0, 5.88, 12.34], [1.74, 3.82, 12.48], [5.9, 3.82, 12.48], [7.64, 2.08, 14.96], [7.64, 5.56, 14.96], [2.06, 3.82, 15.1], [5.58, 3.82, 15.1], [3.82, 5.66, 15.24], [3.82, 1.98, 15.24], [0.0, 0.0, 16.3], [1.96, 3.82, 17.75], [5.68, 3.82, 17.75], [3.82, 5.73, 17.78], [3.82, 1.91, 17.78], [5.68, 7.64, 17.81], [1.96, 7.64, 17.81], [0.0, 3.82, 19.26], [3.82, 5.8, 20.33], [3.82, 1.84, 20.33], [5.58, 0.0, 20.46], [2.06, 0.0, 20.46], [0.0, 1.74, 20.6], [0.0, 5.9, 20.6], [5.9, 7.64, 23.08], [1.74, 7.64, 23.08], [7.64, 2.06, 23.23], [7.64, 5.58, 23.23], [1.84, 3.82, 23.36], [5.8, 3.82, 23.36], [3.81, 7.74, 24.46], [7.67, 1.99, 25.92], [7.68, 5.59, 25.92], [2.0, 3.78, 25.86], [5.74, 3.8, 25.88], [3.88, 5.74, 26.01], [3.88, 1.96, 26.09], [7.13, -0.01, 27.38], [2.05, 3.8, 28.51], [7.46, 3.76, 30.65], [4.58, 6.72, 28.43], [4.63, 3.64, 28.93], [7.37, 7.57, 30.67], [2.01, -0.04, 28.51], [7.51, 7.56, 43.85], [5.6, 1.83, 42.03], [7.52, 7.56, 40.23], [5.6, 1.83, 38.47], [7.51, 7.57, 36.67], [5.54, 1.83, 34.79], [7.67, 7.55, 33.13], [5.69, 1.83, 31.27], [3.69, 7.56, 43.85], [1.78, 1.83, 42.03], [3.69, 7.56, 40.23], [1.78, 1.83, 38.47], [3.69, 7.57, 36.67], [1.84, 1.83, 34.92], [3.49, 7.59, 32.83], [1.8, 1.87, 30.27], [7.51, 3.74, 43.85], [5.6, 5.65, 42.03], [7.52, 3.74, 40.23], [5.6, 5.66, 38.47], [7.51, 3.75, 36.67], [5.54, 5.65, 34.79], [7.68, 3.74, 33.12], [5.66, 5.62, 31.26], [3.69, 3.74, 43.85], [1.78, 5.65, 42.03], [3.69, 3.74, 40.23], [1.78, 5.66, 38.47], [3.69, 3.75, 36.67], [1.84, 5.65, 34.91], [3.5, 3.72, 32.82], [1.8, 5.72, 30.29]], "largest_force_eV_per_A": 0.187}, "notes_on_the_results": {"warnings": ["The joined cell has rearranged, moving an atom of S in In₂S₃ by 2.8 Å, and another search could end elsewhere.", "The crystals have begun to react or mix, and the values include that. These atoms have lost at least half of their shortest bonds to their own crystal, and are bonded to the other: 2 S of In₂S₃ (from In to Mg) and 2 In of In₂S₃ (from S to Lu)."]}, "run_times": ["structure search with the learned potential PET-MAD and D3 (92 atoms): 207 s on 16 vCPUs (AMD EPYC).", "r²SCAN+rVV10 potentials and edges of a bulk crystal in our DFT code (40 atoms): 16 s on 16 vCPUs (AMD EPYC).", "HSE06 band edges of a bulk crystal in our DFT code (40 atoms): 16 s on 60 vCPUs (AMD EPYC).", "r²SCAN+rVV10 relaxation of a slab in our DFT code, 2 runs (32 to 92 atoms): 94 to 1,935 s each on 16 vCPUs (Intel Xeon).", "r²SCAN+rVV10 single point of a slab in our DFT code, 2 runs (32 to 92 atoms): 64 to 611 s each on 16 vCPUs (Intel Xeon).", "r²SCAN+rVV10 relaxation of a slab in our DFT code (60 atoms): 20 s on 16 vCPUs (AMD EPYC).", "r²SCAN+rVV10 single point of a slab in our DFT code (60 atoms): 41 s on 16 vCPUs (AMD EPYC)."]}